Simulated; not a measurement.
{"formula": "Sr3Au7Ge4", "space_group": "Imm2", "property": "orbital make-up of the electronic states", "method": {"name": "r²SCAN, with Löwdin's projections of the states", "program": "our DFT code", "known_error": "In our tests on 61 crystals, our DFT code and VASP agreed within 0.05 eV on a centre and 1 point on a share nine times in ten, but another choice of orbitals often changes a share by 10 to 60% of itself, and typically moves a centre by 0.1 eV, or by 0.3 for an early metal's d and 0.7 for a metal's p."}, "notes": ["Our DFT code projects the states on free atoms' orbitals, made orthogonal by Löwdin's method, and our own script averages over energy, so counts and shares are approximate.", "A shell's centre is the mean energy of the middle 80% of its filled states, over all its element's atoms, and its marks are the means around their 10% and 90% points. Its count includes its share of the bonds, so a formally empty shell has one too.", "Energies are from the Fermi level, and states are counted down to −12 eV, or −17 for Ge 4s and Ge 4p. A shell may have gaps between its marks, so its centre is a mean and needn't be a level. Weight in a distant band can pull a mark far out, and the centre too.", "Densities of states are of both spins, and are converged to about 5%, except beside narrow peaks and in dips. Those at the Fermi level are averaged over about 0.1 eV, so beside a steep edge they take in its tail.", "The rest of the states lies in shells that aren't named, such as most elements' outer s, or in no orbital, as between the atoms. Most metals' empty p shells aren't projected on, so their neighbours' counts and shares take in part of that weight.", "The empty d shell of Sr is projected on for the shares, and not for the counts.", "The d shell of Sr is wide enough to take in part of the neighbours' states, so its weight at the Fermi level can be too high.", "These states are calculated without spin–orbit coupling, which would split Au 5d."], "values": {"filled_shells": {"Au 5d": {"electrons_per_atom": 9.7, "centre_eV": -4.7, "lower_mark_eV": -6.0, "upper_mark_eV": -3.1}, "Ge 4s": {"electrons_per_atom": 1.6, "centre_eV": -8.53, "lower_mark_eV": -10.6, "upper_mark_eV": -2.5}, "Ge 4p": {"electrons_per_atom": 3.2, "centre_eV": -3.19, "lower_mark_eV": -6.6, "upper_mark_eV": -0.6}}, "states_at_the_fermi_level_per_eV_per_atom": 0.28, "mean_states_per_eV_per_atom_in_ranges_from_the_fermi_level": {"−1.5 to 0 eV": 0.37, "−0.3 to 0 eV": 0.36, "0 to 0.3 eV": 0.24, "0 to 1.5 eV": 0.31}, "shares_at_the_fermi_level_percent": {"Ge 4p": 37, "Sr 4d": 21, "Au 5d": 15, "Ge 4s": 5, "the rest": 22}, "states_at_the_fermi_level_per_eV_per_atom_of_its_element": {"Sr 4d": 0.27, "Au 5d": 0.085, "Ge 4s": 0.051, "Ge 4p": 0.37}}, "structure": {"cell": {"a": 4.467, "b": 13.599, "c": 9.785}, "sites": [["Sr", "2a", 0, 0, 0], ["Sr", "4d", 0, 0.3118, 0.0026], ["Au", "2a", 0, 0, 0.4968], ["Au", "2b", 0, 0.5, 0.2071], ["Au", "2b", 0, 0.5, 0.7973], ["Au", "4d", 0, 0.1312, 0.7384], ["Au", "4d", 0, 0.3395, 0.6186], ["Ge", "4d", 0, 0.1333, 0.2747], ["Ge", "4d", 0, 0.3205, 0.3547]], "relaxed_in": "r²SCAN", "starting_structure": "a guess, made by putting other elements into another crystal's structure, and relaxing or resizing it with learned potentials"}, "ground_state": {"method": "r²SCAN", "program": "our DFT code", "energy_above_hull_meV_per_atom": 26, "magnetic_order": "none"}, "notes_on_the_results": {"notes": ["Within 1.5 eV of the Fermi level the density of states, per eV and atom and averaged over about 0.1 eV, is highest (0.45) at −1.35 eV. Within 1.5 eV of the Fermi level it is lowest (0.21) at +0.40 eV."]}, "run_times": {"this_property": ["Our DFT code, r²SCAN single point with density of states, 2 runs (14 atoms, 9×9×9 k-mesh, 16×16×16 k-mesh for the density of states): 7.0 to 8.7 min each on 16 vCPUs (Intel Xeon).", "Of these, the runs added for the analysis of the shells (methods run: r²SCAN) used 1.9 vCPU-hours.", "Of these, the runs added for the analysis of the Fermi level (methods run: r²SCAN) used 2.3 vCPU-hours.", "A calculation may also rest on runs that weren't added for it."]}}